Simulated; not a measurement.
{"formula": "NbGa2", "space_group": "Pnma", "property": "plasma frequency and Fermi velocity", "method": {"name": "r²SCAN", "program": "The DFT code and BoltzTraP2 26.3.1", "known_error": "In our tests on 28 metals, its plasma frequencies missed the measured ones by 13% in the median and were mostly too high, most of all in the magnets Fe and FeSn, at 1.7 and 2.6 times the measured."}, "notes": ["BoltzTraP2 interpolated the bands from 1242 irreducible k-points. The sums over the Fermi surface are at 300 K, without spin–orbit coupling. The plasma frequency is Drude's, unscreened. All electrons are taken to have one mean free path λ, which isn't calculated. Correlations that make electrons heavier are left out."], "caution": "The crystal's structure or ground state is in some doubt; see the notes after the results.", "values": {"plasma_frequency_eV": 2.78, "rms_fermi_velocity_1e5_m_per_s": 3.75, "resistivity_times_mean_free_path_1e-16_ohm_m2": 26.2, "lowest_plasma_frequency_eV": 2.38, "highest_plasma_frequency_eV": 3.08, "resistivity_times_mean_free_path_along_best_axis_1e-16_ohm_m2": 23.4, "resistivity_times_mean_free_path_along_worst_axis_1e-16_ohm_m2": 31.0}, "structure": {"cell": {"a": 5.531, "b": 3.846, "c": 9.059}, "sites": [["Nb", "4c", 0.1272, 0.25, 0.1179], ["Ga", "4c", 0.1278, 0.25, 0.4437], ["Ga", "4c", 0.1557, 0.25, 0.7798]], "relaxed_in": "r²SCAN", "starting_structure": "a guess, made by putting other elements into another crystal's structure, and relaxing or resizing it with learned potentials"}, "ground_state": {"method": "r²SCAN", "program": "dft", "energy_above_hull_meV_per_atom": 0, "magnetic_order": "none"}, "notes_on_the_results": {"notes": ["The plasma frequency is 3.08 eV along a, 2.83 along b and 2.38 along c, with a root mean square of 2.78. On their own k-mesh, these sums have 0.34 states per eV and atom at the Fermi level.", "The resistivity times λ is 23.4 × 10⁻¹⁶ Ω m² along a, 25.2 along b and 31.0 along c, with a harmonic mean of 26.2.", "The remaining notes are on the crystal's structure and ground state.", "Learned potentials relaxed some other structures of this formula and put them higher, and DFT didn't calculate them, so one may still be lower."]}, "run_times": {"this_property": ["r²SCAN single point with band energies, 7 runs (12 atoms, 210 k-points): from 5 s (bands at 80 k-points) to 31 s (bands at 1,242 k-points) on 16 vCPUs (AMD EPYC), summing to 2.1 min.", "BoltzTraP2, band interpolation and Boltzmann transport, 4 runs (12 atoms, 6 bands): from 3 s (80 irreducible k-points) to 10 s (1,242 irreducible k-points) on 4 vCPUs (AMD EPYC), summing to 20 s.", "Together these used 35 vCPU-minutes."]}}